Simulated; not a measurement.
{"reaction": "SiH3N(CH3)2 + SiH(CH3)3 → SiH4 + Si(CH3)3(N(CH3)2)", "what": "Exchange of ligands in the gas: N(CH3)2 on Si changes places with H on the Si of SiH(CH3)3.", "about": "One reaction of two uncharged molecules in the gas. The first is a precursor for atomic layer or chemical vapour deposition, a fragment of one or the product of its earlier exchanges, and the other a co-reactant, etchant, by-product or radical that it may meet. Such reactions run where doses overlap, and are only analogues of those on a surface. The reaction was listed by rule, so the same pair may react faster in another way, and its molecules may never have been made. Each is taken as a monomer, though some, such as BH3 and many of Al's, dimerise. Formulas show which atoms are joined, and no multiple bonds.", "method": {"program": "PySCF 2.15.1, in Gaussian basis sets with density fitting. Elements beyond Kr have scalar-relativistic core potentials, and lighter ones no relativity.", "search": "The learned potential OrbMol-v2 searched each molecule's shapes, conformers and spins. It sought the path from random guesses with the bonds half made, and by drawing the free molecules together, and followed each saddle down on both sides. Isomers of one complex are taken to interconvert freely.", "structures": "The lowest few forms of each molecule and the lowest path's saddles were relaxed in ωB97X-D3(BJ), in def2-TZVP with def2-SVP on C and H. So were that path's intermediates, and the reactants' complex and the deepest one where the potential binds them by over 34 kJ/mol, in one whole spin. That functional also gave the harmonic vibrations (by finite differences), the dipoles, the Mayer bond orders and the Hirshfeld charges, whose free atoms are spherical, spin-restricted Hartree–Fock ones.", "energies": "Single points on those structures in def2-TZVPD, with no counterpoise correction. ωB97M-V is the main method, and each molecule has the spin that is lowest in it. Open shells are unrestricted, and so is a singlet saddle, pair's complex or molecule with a partly filled d shell, where ωB97X-D3(BJ) finds that lower. Those states were tested for stability only in that functional, from which the others start. The d⁰ molecules of Cr, Ru and Os were tested too, unless a doubt says otherwise, but are taken as open shells only where all four functionals prefer that by 8 kJ/mol or more, since exact exchange favours it. Other singlet molecules are restricted and untested. r²SCAN has no exact exchange, and usually puts barriers too low. Spin–orbit coupling is left out, but for the levels of free O, OH and halogen atoms, which are from separate first-order PBE0 runs in our DFT code.", "CCSD(T)": "On restricted Hartree–Fock orbitals with a frozen core, in def2-TZVPP, plus MP2's change on going to def2-QZVPP. It isn't extrapolated to a complete basis. Transition metals' outer s and p shells, and the d shells of Ga to Br and In to I, are correlated in these valence bases with no counterpoise correction, which overbinds their saddles and complexes (by up to 26 kJ/mol, or 39%, in a few tests in MP2).", "thermal_terms": "Ideal gases at 1 bar, of rigid rotors with unscaled harmonic vibrations, each in one conformer. The entropy of modes under about 100 cm⁻¹ is damped by Grimme's formula. All the methods share these terms.", "rates": "Transition-state theory from the free reactants over each saddle, with Eckart's tunnelling. That is in series with their meeting, as hard spheres 5 Å across, and with the products' parting, by detailed balance with such a meeting (or for a single product, with its falling apart at kT/h). They're forward rates, in the limit of high pressure, with any complex in a steady state. An error of 10 kJ/mol changes one eightfold at 300 °C. The shared entropies' error can be tenfold too, and isn't in the spread."}, "known_errors": ["Against measurements on small molecules, ωB97M-V missed three of our five marks. Its reaction enthalpies are off by 7 kJ/mol on average (8%) in 27 cases with no transition metal, which passed, and by 20 (24%) in 14 with one, which missed. Its 16 rates of abstraction are off threefold on average, which passed. Its 12 other rates are off twentyfold, and their changes between like cases by 106%, which missed. The worst are its only two of transition metals: Ti(NMe2)4 with NH3 is ten million times too slow, for no known reason, and Fe(CO)4 with H2, which changes spin, 20,000 times too fast. Its 20 activation energies are off by 7 kJ/mol (42%), which missed. In that order CCSD(T), which lacks that Ti case, is off by 6%, 16%, elevenfold, eightfold and 21%. Four more cases have no calculated rate. Nearly all the rates are of silanes and germanes, and none is of Mo, W, Ru, Rh or Ir, nor of an exchange between centres, a silylation, an addition to an oxo or a transfer of O.", "In 47 random cases with a rate, most of them small, a separate search from other random starts gave one over ten times higher in 1 (2%), by 300,000 times, and over ten times lower in 2.", "DFT refines only the potential's lowest saddle for a stage, unless that fails. "], "molecules": {"SiH3N(CH3)2": {"spin": "singlet", "reacting_bonds": ["Si–N 1.72 Å, order 1.11"], "charges_e": ["Si +0.34"], "dipole_D": 1.06, "symmetry_number": 1}, "SiH(CH3)3": {"spin": "singlet", "reacting_bonds": ["Si–H 1.49 Å, order 0.94"], "charges_e": ["Si +0.36"], "dipole_D": 0.64, "symmetry_number": 3}, "SiH4": {"spin": "singlet", "reacting_bonds": ["Si–H 1.48 Å, order 0.96"], "charges_e": ["Si +0.29"], "dipole_D": 0.0, "symmetry_number": 12}, "Si(CH3)3(N(CH3)2)": {"spin": "singlet", "reacting_bonds": ["Si–N 1.74 Å, order 1.07"], "charges_e": ["Si +0.41"], "dipole_D": 0.31, "symmetry_number": 1}}, "reaction_enthalpy_at_298_K_kJ_mol": {"ωB97M-V": -13.6, "PW6B95-D3(BJ)": -10.6, "PBE0-D3(BJ)": -11.5, "r²SCAN-D4": -12.5, "CCSD(T)": -13.7, "range": "3.1 kJ/mol, 25% of their mean size", "signs": "agree"}, "of_which_zero_point_kJ_mol": -4.5, "reaction_entropy_at_298_K_J_mol_K": -22.3, "ωB97M-V_reaction_free_energy_at_1_bar_kJ_mol": {"100 °C": -5.0, "200 °C": -2.3, "300 °C": 0.4, "400 °C": 3.2}, "paths": [{"whole_spin": "singlet", "tries": 128, "path": "The lowest found. A lower one may exist.", "stages": [{"saddle_between": "the reactants' complex and the products' complex, by descents on the potential, whose saddle is like this one", "imaginary_mode_cm-1": "181i", "enthalpy_over_the_free_reactants_at_298_K_kJ_mol": {"ωB97M-V": 111.5, "PW6B95-D3(BJ)": 108.6, "PBE0-D3(BJ)": 103.7, "r²SCAN-D4": 106.4, "CCSD(T)": 112.6, "range": "8.9 kJ/mol, 8% of their mean size", "signs": "agree"}, "of_which_zero_point_kJ_mol": 8.7, "entropy_at_298_K_J_mol_K": -198.5, "parting": ["Si–N 1.83 Å, order 0.78", "Si–H 1.65 Å, order 0.57"], "forming": ["Si–H 1.84 Å, order 0.33", "Si–N 2.04 Å, order 0.56"], "other_bonds_between_the_two": ["Si–Si 2.87 Å, order 0.16"], "charge_on_the_first_reactants_atoms_e": 0.11, "structure_Å": "C 0.00 0.00 0.00; H -0.53 -0.96 0.12; H 0.53 0.23 0.94; H 0.74 -0.10 -0.81; N -0.95 1.09 -0.31; C -1.59 0.86 -1.61; H -0.83 0.79 -2.40; H -2.18 -0.08 -1.59; H -2.27 1.69 -1.84; Si -2.10 1.22 1.11; H -1.69 0.64 2.41; H -2.93 2.45 1.16; H -3.07 0.18 0.61; C 1.03 2.66 -1.55; H 0.42 2.51 -2.46; H 1.60 3.59 -1.70; H 1.77 1.84 -1.51; Si 0.02 2.85 0.06; H -0.69 2.35 1.47; C -1.20 4.21 -0.33; H -0.68 5.01 -0.89; H -2.04 3.87 -0.97; H -1.63 4.65 0.58; C 1.44 3.44 1.18; H 2.13 4.12 0.66; H 2.04 2.57 1.51; H 1.05 3.93 2.08"}]}], "rates": {"°C": [100, 200, 300, 400], "log10_rate_constant_cm3_per_molecule_and_s": {"ωB97M-V": [-32.4, -28.9, -26.6, -25.0], "PW6B95-D3(BJ)": [-32.0, -28.6, -26.4, -24.8], "PBE0-D3(BJ)": [-31.3, -28.1, -25.9, -24.4], "r²SCAN-D4": [-31.7, -28.4, -26.2, -24.6], "CCSD(T)": [-32.6, -29.1, -26.7, -25.1], "range": [1.3, 1.0, 0.8, 0.7]}, "ωB97M-V_log10_chance_per_collision": [-23.0, -19.5, -17.3, -15.7], "ωB97M-V_limited_at_300_°C_by": "a saddle", "ωB97M-V_tunnelling_factor_at_the_highest_saddle": [1.0, 1.0, 1.0, 1.0]}, "run_times": ["search over shapes, conformers and spins, with the learned potential OrbMol-v2, 4 runs (5 to 22 atoms): 13 to 74 s each on 4 vCPUs (AMD EPYC, Intel Xeon).", "ωB97X-D3(BJ) relaxations and vibrations, and single points in four functionals, in PySCF, 3 runs (5 to 14 atoms): 24 to 245 s each on 4 vCPUs (AMD EPYC).", "ωB97X-D3(BJ) relaxations and vibrations, and single points in four functionals, in PySCF (22 atoms): 660 s on 8 vCPUs (AMD EPYC).", "search for a reaction's path, with the learned potential OrbMol-v2, 2 runs (27 atoms): 1,012 to 1,020 s each on 16 vCPUs (AMD EPYC).", "ωB97X-D3(BJ) saddle search and vibrations, and single points in four functionals, in PySCF (27 atoms): 2,372 s on 8 vCPUs (AMD EPYC).", "CCSD(T) in a triple-zeta basis, and MP2 in that and a quadruple-zeta one, in PySCF, 2 runs (22 to 27 atoms): 2,165 to 11,939 s each on 32 vCPUs (AMD EPYC).", "CCSD(T) in a triple-zeta basis, and MP2 in that and a quadruple-zeta one, in PySCF, 2 runs (13 to 14 atoms): 349 to 525 s each on 8 vCPUs (AMD EPYC, Intel Xeon).", "CCSD(T) in a triple-zeta basis, and MP2 in that and a quadruple-zeta one, in PySCF (5 atoms): 38 s on 4 vCPUs (AMD EPYC)."]}